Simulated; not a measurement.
{"material": "I4/mmm TiH₂(101) on P-3m1 GeSb₄Te₇(0001)", "family": "metals on semiconductors and insulators", "design": {"substrate": "GeSb4Te7", "film": "TiH2", "fit": 1}, "method": "Our DFT code. r²SCAN+rVV10 with PAW at 480 eV and a dipole correction, on two stoichiometric slabs that meet at one interface, in vacuum. A metal's slab is about 12 Å thick, and another's about 18 to 22 Å, or less in the densest crystals. The learned potential PET-MAD, with D3, thins the strained film, relaxes each slab's far face, and searches the placings of a few stored endings. It moves a magnetic metal, and some other magnets, only as a whole, and those thin as a usual metal does. For up to three pairs of endings, DFT then relaxes up to 6 Å on each side of the interface, with the rest of the film rigid, and the same atoms of each slab alone. The values are those of the pair with the highest work of separation less the cost of its two cuts, which is the potential's less what the bare slabs gain in DFT. Band edges are the unstrained bulk crystals' in HSE06, plus spin–orbit shifts from r²SCAN in VASP where an element is as heavy as Cu (in a magnet, only with Se, Br, Te or I). They are lined up by the atoms' potentials in each slab's middle, and followed to the interface along any field there. Where a metal's carriers enter r²SCAN's own bands, they are read just behind the relaxed atoms. The crystals were relaxed once beforehand in VASP's r²SCAN+rVV10, and PET-MAD ranked their faces.", "check_against_measurements": {"summary": "The barriers were compared with published measurements on 249 pairs, whatever face was measured and with a pair's two barriers related by its measured gap, and were 0.45 eV off for electrons and 0.53 for holes (root mean square), with the largest misses on wide gaps. Their differences between two substrates under one metal beat predicting none, though for electrons only narrowly without the gaps of over 5 eV, but those between two metals on one substrate didn't: they were 0.44 eV off against 0.38, though 70% of those measured at 0.2 eV or more had the right sign. The works were compared with those of 62 pairs, mostly from liquid drops on ceramics or glass and then raised by 28% (the median by which the solid metals' calculated surface energies exceed their liquids' measured surface tensions), and were 0.76 J/m² too high on average, most of all on nitrides, SiC and diamond, and their differences were worse than predicting none (1.04 against 0.54 J/m²). The dipole is unchecked. Where two metals' barriers were calculated to differ by 0.65 eV or more, the measured difference was typically a third of that, so a ranking of metals is the calculation's, and may not hold in real contacts. The 25 electron barriers that were calculated at 0.6 eV or less, with 1.5 eV or more for holes, were 0.5 eV too low on average. About a fifth of the library was added after this comparison: most of its magnets, ordered alloys and semimetals, every crystal of over 24 atoms, and those with Pr, Nd or a noble gas. Eleven electron barriers with those metals, seven of them Cr's, were then 0.77 eV off, or 0.43 without Cr on BN, which was 2.2 eV too low. Three more were stopped unfinished.", "properties": {"electron barrier": {"bar": "missed, with an error in a change of substrate of 0.63 eV, against a bar of 0.40 and 1.31 for predicting no change", "least_change_taken_as_resolved": "0.65 eV"}, "hole barrier": {"bar": "missed, with an error in a change of substrate of 0.80 eV, against a bar of 0.40 and 1.71 for predicting no change", "least_change_taken_as_resolved": "0.8 eV"}}, "failed": {"a barrier's change between two metals on one substrate": "an error of 0.44 eV, against a bar of 0.40 and 0.38 for predicting no change", "work of separation": "an error in a change of 1.04 J/m², against a bar of 0.45 and 0.54 for predicting no change"}}, "known_limit": "Against measurements of liquid metals on crystals with a gap, this method's works of separation did worse than predicting no change. They are those of ideal, clean faces, and can be many times the measured ones, above all on diamond, SiC and nitrides.", "no_result": "The band edges of bulk GeSb₄Te₇ couldn't be calculated, so no DFT was run on the interface. The electrons did not reach self-consistency.", "run_times": ["r²SCAN+rVV10 potentials and edges of a bulk crystal in our DFT code (12 atoms): 17 s on 16 vCPUs (AMD EPYC).", "HSE06 band edges of a bulk crystal in our DFT code (12 atoms): 36 s on 16 vCPUs (AMD EPYC).", "a step, with no result: 393 s on 16 vCPUs (AMD EPYC).", "structure search with the learned potential PET-MAD and D3 (240 atoms): 469 s on 16 vCPUs (AMD EPYC)."]}